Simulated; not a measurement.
{"material": "P6₃/mmc BN(0001) on Pnma YCuS₂(100)", "family": "junctions of semiconductors and insulators", "design": {"substrate": "YCuS2", "film": "BN", "fit": 1}, "method": "One abrupt interface between two stoichiometric slabs in vacuum, at 0 K, with the film strained to the substrate. Indices are on the axes of each space group's standard setting. Each crystal was relaxed beforehand in r²SCAN+rVV10 in VASP. The learned potential PET-MAD ranked its faces and endings, and with D3 chose the arrangement, and but for magnetic metals and some other magnets set the film's thinning and inner displacements and each slab's far face, which DFT holds as they are. r²SCAN+rVV10 in our DFT code (PAW, 480 eV, dipole correction) relaxed up to 6 Å on each side of the interface, and the same atoms of each slab alone, for up to three pairs of endings. The values are those of the pair with the highest work of separation less the cost of its two cuts, which is the potential's less what the bare slabs gain in DFT. Band edges are those of the unstrained bulk crystals in HSE06, plus any spin–orbit shift from r²SCAN in VASP, lined up by the atoms' potentials in each slab's middle, and followed to the interface along any field there.", "check_against_measurements": {"summary": "The valence offsets were compared with published measurements on 103 pairs, whatever face was measured, and the conduction offsets on 40, many of them derived from measured gaps. They were 0.91 and 0.93 eV off (root mean square). Half of the valence offsets were within 0.38 eV, but 19 missed by over 1 eV, and the worst by 3.9 eV. Sorted afterwards, those with a face that is said to be made neutral by a partly filled plane, or with a warning of a field, did no better than predicting no change, and those with a gap of over 6 eV were about 1.2 eV off. The work and the dipole are unchecked. About a fifth of the library was added after this comparison: most of its magnets, ordered alloys and semimetals, every crystal of over 24 atoms, and those with Pr, Nd or a noble gas.", "properties": {"valence offset": {"bar": "missed, with a mean error in a change of 0.92 eV, against a bar of 0.35 and 1.76 for predicting no change", "least_change_taken_as_resolved": "0.95 eV"}, "conduction offset": {"bar": "missed, with a mean error in a change of 0.70 eV, against a bar of 0.35 and 1.42 for predicting no change", "least_change_taken_as_resolved": "0.95 eV"}}}, "warnings": ["Nothing tests how far the two crystals would react in time, or whether this interface could be grown. Other faces, endings or oxygen contents can give very different values."], "substrate": {"formula": "YCuS2", "space_group": "Pnma", "lattice_lengths_A": [13.398, 3.93, 6.229], "face": "(100)", "cells_in_the_ending": 1, "outer_planes_before_relaxing": "S, Y at 0.9 Å, CuS at 2.2 Å", "on_the_relaxed_bare_face": "each element's outermost atom lies at a depth of 0.0 Å for S, 1.1 Å for Y and 2.1 Å for Cu", "hse06_gap_eV": 2.65, "r2scan_rvv10_gap_without_spin_orbit_coupling_eV": 1.89, "spin_orbit_coupling_included": true, "bare_ionisation_energy_eV": 6.23, "bare_electron_affinity_eV": 3.57}, "film": {"formula": "BN", "space_group": "P6_3/mmc", "lattice_lengths_A": [2.502, 2.502, 6.471], "face": "(0001)", "cells_in_the_ending": 1, "outer_planes_before_relaxing": "BN, BN at 3.2 Å", "on_the_relaxed_bare_face": "each element's outermost atom lies at a depth of 0.0 Å for N and 0.0 Å for B", "note": "The lattice lengths are the unstrained crystal's, and the bare levels the strained film's.", "hse06_gap_eV": 5.52, "r2scan_rvv10_gap_without_spin_orbit_coupling_eV": 4.72, "spin_orbit_coupling_included": false, "bare_ionisation_energy_eV": 6.67, "bare_electron_affinity_eV": 1.16}, "fit": "9 cells of BN(0001) on 2 of YCuS₂(100), with [11-20] along [011], in 49.0 Å² and 156 atoms; the film is strained by +4.7% and −4.2% in the plane and +0.6% along its normal", "values": {"valence_offset_eV": -0.58, "conduction_offset_eV": 2.28, "work_of_separation_J_per_m2": 0.25, "shortest_distance_across_A": 3.4, "interface_dipole_eV": -0.14, "alignment": "straddling (type I), with the lower conduction edge in YCuS₂ and the higher valence edge in YCuS₂"}, "standard_errors": {}, "definitions": {"valence_offset_eV": "The film's valence edge less the substrate's.", "conduction_offset_eV": "The film's conduction edge less the substrate's.", "work_of_separation_J_per_m2": "The energy to part the interface into two relaxed slabs, with the film still strained.", "shortest_distance_across_A": "The shortest distance between an atom of the substrate and one of the film.", "interface_dipole_eV": "How far joining raises the film's levels against the substrate's, from where a common vacuum level puts them."}, "search": ["the learned potential PET-MAD, with D3's dispersion, relaxed 32 placings, and has a work of separation of 0.25 J/m² for this one", "YCuS₂ ends, before relaxing and in one cell of its face, in S, Y at 0.9 Å, CuS at 2.2 Å", "BN ends, before relaxing and in one cell of its face, in BN, BN at 3.2 Å"], "other_endings": [], "bonding": "shortest distance across 3.40 Å (N–S, the film's atom first); contacts within 1.17 times their covalent radii and 0.7 Å of both atoms' shortest: none", "structure": {"cell_A": [[3.93, 6.229, 0.0], [-3.93, 6.229, 0.0], [0.0, 0.0, 51.84]], "symbols": "S Y Cu S S Cu Y S S Y Cu S S Cu Y S S Y Cu S S Cu Y S S Y Cu S S Cu Y S S Y Cu S S Cu Y S S Y Cu S S Cu Y S B N B N B N B N B N B N B N B N B N B N B N B N B N B N B N B N B N B N B N B N B N B N B N B N B N B N B N B N B N B N B N B N B N B N B N B N B N B N B N B N B N B N B N B N B N B N B N B N B N B N B N B N B N B N", "substrate_atoms": 48, "positions_from_the_learned_potential_A": [[2.95, 4.71, 6.55], [-2.94, 6.04, 7.61], [-0.97, 10.09, 8.66], [-0.98, 7.74, 8.76], [0.98, 4.64, 9.87], [0.98, 2.31, 9.88], [2.95, 6.21, 11.09], [-2.95, 7.72, 12.02], [-0.98, 10.84, 13.25], [0.98, 3.09, 14.2], [2.95, 5.46, 15.37], [-0.98, 7.8, 15.47], [0.98, 4.66, 16.5], [-2.95, 7.0, 16.61], [-0.98, 9.37, 17.78], [0.98, 1.62, 18.72], [2.95, 4.74, 19.95], [-2.95, 6.26, 20.87], [-0.98, 10.16, 22.1], [-0.98, 7.83, 22.1], [0.98, 4.71, 23.22], [0.97, 2.38, 23.36], [2.95, 6.4, 24.33], [-2.96, 7.69, 25.44], [-0.98, 4.71, 6.55], [0.99, 6.04, 7.61], [-0.97, 3.86, 8.66], [2.95, 7.74, 8.76], [0.98, 10.87, 9.87], [0.98, 8.54, 9.88], [-0.98, 6.21, 11.09], [0.98, 7.72, 12.02], [-0.98, 4.61, 13.25], [0.98, 9.32, 14.2], [-0.98, 5.46, 15.37], [-0.98, 1.57, 15.47], [0.98, 10.89, 16.5], [0.98, 7.0, 16.61], [-0.98, 3.14, 17.78], [0.98, 7.85, 18.72], [-0.98, 4.74, 19.95], [0.98, 6.26, 20.87], [-0.98, 3.93, 22.1], [-0.98, 1.6, 22.1], [-2.94, 4.71, 23.22], [0.98, 8.61, 23.36], [-0.98, 6.42, 24.34], [0.99, 7.69, 25.44], [0.38, 1.41, 45.29], [0.38, 2.82, 45.29], [0.38, 2.74, 41.93], [0.38, 1.33, 41.93], [0.37, 1.37, 38.58], [0.37, 2.79, 38.58], [0.37, 2.78, 35.32], [0.37, 1.36, 35.32], [0.38, 1.4, 31.97], [0.38, 2.81, 31.97], [0.37, 2.7, 28.67], [0.37, 1.29, 28.75], [-2.24, 5.56, 45.29], [-2.24, 6.97, 45.29], [-2.24, 6.89, 41.93], [-2.24, 5.48, 41.93], [-2.25, 5.53, 38.58], [-2.25, 6.94, 38.58], [-2.25, 6.93, 35.32], [-2.25, 5.52, 35.32], [-2.24, 5.55, 31.97], [-2.24, 6.96, 31.97], [-2.25, 6.85, 28.68], [-2.25, 5.44, 28.59], [-0.93, 3.48, 45.29], [-0.93, 4.89, 45.29], [-0.93, 4.81, 41.93], [-0.93, 3.4, 41.93], [-0.94, 3.45, 38.58], [-0.94, 4.86, 38.58], [-0.94, 4.85, 35.32], [-0.94, 3.44, 35.32], [-0.93, 3.47, 31.97], [-0.93, 4.88, 31.97], [-0.94, 4.77, 28.6], [-0.94, 3.36, 28.64], [1.69, 3.48, 45.29], [1.69, 4.89, 45.29], [1.69, 4.81, 41.93], [1.69, 3.4, 41.93], [1.68, 3.45, 38.58], [1.68, 4.86, 38.58], [1.68, 4.85, 35.32], [1.68, 3.44, 35.32], [1.69, 3.47, 31.97], [1.69, 4.88, 31.97], [1.68, 4.78, 28.58], [1.68, 3.37, 28.63], [-0.93, 7.64, 45.29], [-0.93, 9.05, 45.29], [-0.93, 8.97, 41.93], [-0.93, 7.56, 41.93], [-0.94, 7.6, 38.58], [-0.94, 9.01, 38.58], [-0.94, 9.0, 35.32], [-0.94, 7.59, 35.32], [-0.93, 7.62, 31.97], [-0.93, 9.04, 31.97], [-0.94, 8.93, 28.65], [-0.94, 7.52, 28.7], [0.38, 5.56, 45.29], [0.38, 6.97, 45.29], [0.38, 6.89, 41.93], [0.38, 5.48, 41.93], [0.37, 5.53, 38.58], [0.37, 6.94, 38.58], [0.37, 6.93, 35.32], [0.37, 5.52, 35.32], [0.38, 5.55, 31.97], [0.38, 6.96, 31.97], [0.37, 6.86, 28.67], [0.37, 5.44, 28.59], [3.0, 5.56, 45.29], [3.0, 6.97, 45.29], [3.0, 6.89, 41.93], [3.0, 5.48, 41.93], [2.99, 5.53, 38.58], [2.99, 6.94, 38.58], [2.99, 6.93, 35.32], [2.99, 5.52, 35.32], [3.0, 5.55, 31.97], [3.0, 6.96, 31.97], [2.99, 6.86, 28.69], [2.99, 5.45, 28.57], [0.38, 9.71, 45.29], [0.38, 11.12, 45.29], [0.38, 11.04, 41.93], [0.38, 9.63, 41.93], [0.37, 9.68, 38.58], [0.37, 11.09, 38.58], [0.37, 11.08, 35.32], [0.37, 9.67, 35.32], [0.38, 9.7, 31.97], [0.38, 11.11, 31.97], [0.37, 11.01, 28.58], [0.37, 9.6, 28.63], [1.69, 7.64, 45.29], [1.69, 9.05, 45.29], [1.69, 8.97, 41.93], [1.69, 7.56, 41.93], [1.68, 7.6, 38.58], [1.68, 9.01, 38.58], [1.68, 9.0, 35.32], [1.68, 7.59, 35.32], [1.69, 7.63, 31.97], [1.69, 9.04, 31.97], [1.68, 8.93, 28.67], [1.68, 7.52, 28.75]], "relaxed_positions_A": [[2.95, 4.71, 6.55], [-2.94, 6.04, 7.61], [-0.97, 10.09, 8.66], [-0.98, 7.74, 8.76], [0.98, 4.64, 9.87], [0.98, 2.31, 9.88], [2.95, 6.21, 11.09], [-2.95, 7.72, 12.02], [-0.98, 10.84, 13.25], [0.98, 3.09, 14.2], [2.95, 5.46, 15.37], [-0.98, 7.8, 15.47], [0.98, 4.66, 16.5], [-2.95, 7.0, 16.61], [-0.98, 9.37, 17.78], [0.98, 1.62, 18.72], [2.95, 4.74, 19.95], [-2.95, 6.25, 20.89], [-0.98, 10.18, 22.1], [-0.98, 7.83, 22.1], [0.98, 4.72, 23.25], [0.98, 2.39, 23.29], [2.95, 6.43, 24.39], [-2.95, 7.78, 25.41], [-0.98, 4.71, 6.55], [0.99, 6.04, 7.61], [-0.97, 3.86, 8.66], [2.95, 7.74, 8.76], [0.98, 10.87, 9.87], [0.98, 8.54, 9.88], [-0.98, 6.21, 11.09], [0.98, 7.72, 12.02], [-0.98, 4.61, 13.25], [0.98, 9.32, 14.2], [-0.98, 5.46, 15.37], [-0.98, 1.57, 15.47], [0.98, 10.89, 16.5], [0.98, 7.0, 16.61], [-0.98, 3.14, 17.78], [0.98, 7.85, 18.72], [-0.98, 4.74, 19.95], [0.98, 6.25, 20.89], [-0.98, 3.95, 22.1], [-0.98, 1.6, 22.11], [-2.95, 4.72, 23.25], [0.98, 8.62, 23.29], [-0.98, 6.43, 24.38], [0.98, 7.78, 25.41], [0.38, 1.3, 45.17], [0.38, 2.71, 45.17], [0.38, 2.63, 41.82], [0.38, 1.22, 41.82], [0.37, 1.27, 38.46], [0.37, 2.68, 38.46], [0.37, 2.67, 35.21], [0.38, 1.26, 35.21], [0.38, 1.41, 31.94], [0.37, 2.82, 31.94], [0.37, 2.69, 28.67], [0.37, 1.28, 28.74], [-2.24, 5.46, 45.17], [-2.24, 6.87, 45.17], [-2.24, 6.79, 41.82], [-2.24, 5.37, 41.82], [-2.25, 5.42, 38.46], [-2.25, 6.83, 38.46], [-2.25, 6.82, 35.21], [-2.24, 5.41, 35.21], [-2.25, 5.56, 31.93], [-2.24, 6.97, 31.95], [-2.25, 6.85, 28.67], [-2.25, 5.44, 28.57], [-0.93, 3.38, 45.17], [-0.93, 4.79, 45.17], [-0.93, 4.71, 41.82], [-0.93, 3.3, 41.82], [-0.94, 3.35, 38.46], [-0.94, 4.76, 38.46], [-0.94, 4.75, 35.21], [-0.93, 3.34, 35.21], [-0.94, 3.49, 31.93], [-0.94, 4.9, 31.93], [-0.94, 4.77, 28.59], [-0.94, 3.36, 28.63], [1.69, 3.38, 45.17], [1.69, 4.79, 45.17], [1.69, 4.71, 41.82], [1.69, 3.3, 41.82], [1.68, 3.35, 38.46], [1.68, 4.76, 38.46], [1.68, 4.75, 35.21], [1.69, 3.34, 35.21], [1.68, 3.49, 31.93], [1.68, 4.9, 31.93], [1.68, 4.77, 28.58], [1.68, 3.36, 28.64], [-0.93, 7.53, 45.17], [-0.93, 8.94, 45.17], [-0.93, 8.86, 41.82], [-0.93, 7.45, 41.82], [-0.94, 7.5, 38.46], [-0.94, 8.91, 38.46], [-0.94, 8.9, 35.21], [-0.93, 7.49, 35.21], [-0.93, 7.64, 31.94], [-0.94, 9.05, 31.94], [-0.94, 8.92, 28.66], [-0.94, 7.51, 28.71], [0.38, 5.46, 45.17], [0.38, 6.87, 45.17], [0.38, 6.79, 41.82], [0.38, 5.37, 41.82], [0.37, 5.42, 38.46], [0.37, 6.83, 38.46], [0.37, 6.82, 35.21], [0.38, 5.41, 35.21], [0.37, 5.56, 31.93], [0.38, 6.97, 31.95], [0.37, 6.85, 28.67], [0.37, 5.44, 28.57], [3.0, 5.46, 45.17], [3.0, 6.87, 45.17], [3.0, 6.79, 41.82], [3.0, 5.37, 41.82], [2.99, 5.42, 38.46], [2.99, 6.83, 38.46], [2.99, 6.82, 35.21], [3.0, 5.41, 35.21], [2.99, 5.56, 31.94], [3.0, 6.97, 31.95], [2.99, 6.85, 28.68], [2.99, 5.44, 28.55], [0.38, 9.61, 45.17], [0.38, 11.02, 45.17], [0.38, 10.94, 41.82], [0.38, 9.53, 41.82], [0.37, 9.58, 38.46], [0.37, 10.99, 38.46], [0.37, 10.98, 35.21], [0.38, 9.57, 35.21], [0.37, 9.72, 31.93], [0.37, 11.13, 31.93], [0.37, 11.0, 28.58], [0.37, 9.59, 28.64], [1.69, 7.53, 45.17], [1.69, 8.94, 45.17], [1.69, 8.86, 41.82], [1.69, 7.45, 41.82], [1.68, 7.5, 38.46], [1.68, 8.91, 38.46], [1.68, 8.9, 35.21], [1.69, 7.49, 35.21], [1.69, 7.64, 31.94], [1.68, 9.05, 31.94], [1.68, 8.92, 28.67], [1.68, 7.51, 28.74]], "largest_force_eV_per_A": 0.03}, "run_times": ["structure search with the learned potential PET-MAD and D3 (156 atoms): 726 s on 16 vCPUs (AMD EPYC).", "r²SCAN+rVV10 potentials and edges of a bulk crystal in our DFT code, 2 runs (4 to 16 atoms): 3 to 5 s each on 16 vCPUs (AMD EPYC).", "HSE06 band edges of a bulk crystal in our DFT code, 2 runs (4 to 16 atoms): 4 to 10 s each on 16 vCPUs (AMD EPYC).", "r²SCAN+rVV10 relaxation of a slab in our DFT code, 3 runs (48 to 156 atoms): 75 to 473 s each on 16 vCPUs (AMD EPYC, Intel Xeon).", "r²SCAN+rVV10 single point of a slab in our DFT code, 3 runs (48 to 156 atoms): 36 to 209 s each on 16 vCPUs (AMD EPYC, Intel Xeon)."]}